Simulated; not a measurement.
{"reaction": "TaCl5 + N2H4 → Ta(NH2NH)Cl4 + HCl", "what": "Protolysis in the gas: the NH2NH of N2H4 takes the place of Cl on Ta, and that leaves with its H.", "about": "One reaction of two uncharged molecules in the gas. The first is a precursor for atomic layer or chemical vapour deposition, a fragment of one or the product of its earlier exchanges, and the other a co-reactant, etchant, by-product or radical that it may meet. Such reactions run where doses overlap, and are only analogues of those on a surface. The reaction was listed by rule, so the same pair may react faster in another way, and its molecules may never have been made. Each is taken as a monomer, though some, such as BH3 and many of Al's, dimerise. Formulas show which atoms are joined, and no multiple bonds.", "method": {"program": "PySCF 2.15.1, in Gaussian basis sets with density fitting. Elements beyond Kr have scalar-relativistic core potentials, and lighter ones no relativity.", "search": "The learned potential OrbMol-v2 searched each molecule's shapes, conformers and spins. It sought the path from random guesses with the bonds half made, and by drawing the free molecules together, and followed each saddle down on both sides. Isomers of one complex are taken to interconvert freely.", "structures": "The lowest few forms of each molecule and the lowest path's saddles were relaxed in ωB97X-D3(BJ), in def2-TZVP with def2-SVP on C and H. So were that path's intermediates, and the reactants' complex and the deepest one where the potential binds them by over 34 kJ/mol, in one whole spin. That functional also gave the harmonic vibrations (by finite differences), the dipoles, the Mayer bond orders and the Hirshfeld charges, whose free atoms are spherical, spin-restricted Hartree–Fock ones.", "energies": "Single points on those structures in def2-TZVPD, with no counterpoise correction. ωB97M-V is the main method, and each molecule has the spin that is lowest in it. Open shells are unrestricted, and so is a singlet saddle, pair's complex or molecule with a partly filled d shell, where ωB97X-D3(BJ) finds that lower. Those states were tested for stability only in that functional, from which the others start. The d⁰ molecules of Cr, Ru and Os were tested too, unless a doubt says otherwise, but are taken as open shells only where all four functionals prefer that by 8 kJ/mol or more, since exact exchange favours it. Other singlet molecules are restricted and untested. r²SCAN has no exact exchange, and usually puts barriers too low. Spin–orbit coupling is left out, but for the levels of free O, OH and halogen atoms, which are from separate first-order PBE0 runs in our DFT code.", "CCSD(T)": "On restricted Hartree–Fock orbitals with a frozen core, in def2-TZVPP, plus MP2's change on going to def2-QZVPP. It isn't extrapolated to a complete basis. Transition metals' outer s and p shells, and the d shells of Ga to Br and In to I, are correlated in these valence bases with no counterpoise correction, which overbinds their saddles and complexes (by up to 26 kJ/mol, or 39%, in a few tests in MP2).", "thermal_terms": "Ideal gases at 1 bar, of rigid rotors with unscaled harmonic vibrations, each in one conformer. The entropy of modes under about 100 cm⁻¹ is damped by Grimme's formula. All the methods share these terms.", "rates": "Transition-state theory from the free reactants over each saddle, with Eckart's tunnelling. That is in series with their meeting, as hard spheres 5 Å across, and with the products' parting, by detailed balance with such a meeting (or for a single product, with its falling apart at kT/h). They're forward rates, in the limit of high pressure, with any complex in a steady state. An error of 10 kJ/mol changes one eightfold at 300 °C. The shared entropies' error can be tenfold too, and isn't in the spread."}, "known_errors": ["Against measurements on small molecules, ωB97M-V missed three of our five marks. Its reaction enthalpies are off by 7 kJ/mol on average (8%) in 27 cases with no transition metal, which passed, and by 20 (24%) in 14 with one, which missed. Its 16 rates of abstraction are off threefold on average, which passed. Its 12 other rates are off twentyfold, and their changes between like cases by 106%, which missed. The worst are its only two of transition metals: Ti(NMe2)4 with NH3 is ten million times too slow, for no known reason, and Fe(CO)4 with H2, which changes spin, 20,000 times too fast. Its 20 activation energies are off by 7 kJ/mol (42%), which missed. In that order CCSD(T), which lacks that Ti case, is off by 6%, 16%, elevenfold, eightfold and 21%. Four more cases have no calculated rate. Nearly all the rates are of silanes and germanes, and none is of Mo, W, Ru, Rh or Ir, nor of an exchange between centres, a silylation, an addition to an oxo or a transfer of O.", "In 47 random cases with a rate, most of them small, a separate search from other random starts gave one over ten times higher in 1 (2%), by 300,000 times, and over ten times lower in 2.", "DFT refines only the potential's lowest saddle for a stage, unless that fails. "], "molecules": {"TaCl5": {"spin": "singlet", "reacting_bonds": ["Ta–Cl 2.27 Å, order 1.22"], "charges_e": ["Ta +0.61"], "dipole_D": 0.0, "symmetry_number": 6}, "N2H4": {"spin": "singlet", "reacting_bonds": ["H–N 1.02 Å, order 0.99"], "dipole_D": 2.04, "symmetry_number": 2}, "Ta(NH2NH)Cl4": {"spin": "singlet", "reacting_bonds": ["Ta–N 1.95 Å, order 1.11; summed over that group's 2 donor atoms, 1.58"], "charges_e": ["Ta +0.59"], "dipole_D": 6.92, "symmetry_number": 1}, "HCl": {"spin": "singlet", "reacting_bonds": ["H–Cl 1.28 Å, order 0.99"], "dipole_D": 1.26, "symmetry_number": 1}}, "reaction_enthalpy_at_298_K_kJ_mol": {"ωB97M-V": -27.7, "PW6B95-D3(BJ)": -23.8, "PBE0-D3(BJ)": -23.0, "r²SCAN-D4": -20.7, "CCSD(T)": -31.4, "range": "10.7 kJ/mol, 42% of their mean size", "signs": "agree"}, "of_which_zero_point_kJ_mol": -9.1, "reaction_entropy_at_298_K_J_mol_K": -22.1, "ωB97M-V_reaction_free_energy_at_1_bar_kJ_mol": {"100 °C": -19.6, "200 °C": -17.8, "300 °C": -16.3, "400 °C": -14.9}, "paths": [{"whole_spin": "singlet", "tries": 248, "path": "The lowest found. A lower one may exist.", "stages": [{"saddle_between": "the reactants' complex and an intermediate that of the reacting bonds has only the old H–N and the new Ta–N, by descents in DFT", "imaginary_mode_cm-1": "43i", "enthalpy_over_the_free_reactants_at_298_K_kJ_mol": {"ωB97M-V": -8.9, "PW6B95-D3(BJ)": -7.7, "PBE0-D3(BJ)": -15.3, "r²SCAN-D4": -15.5, "CCSD(T)": -8.6, "range": "7.8 kJ/mol, 70% of their mean size", "signs": "agree"}, "of_which_zero_point_kJ_mol": 5.6, "entropy_at_298_K_J_mol_K": -185.9, "parting": ["Ta–Cl 3.68 Å, order 0.13", "H–N 1.06 Å, order 0.81"], "forming": ["Ta–N 2.19 Å, order 0.60; summed over that group's 2 donor atoms, 1.21", "H–Cl 1.99 Å, order 0.25"], "other_bonds_between_the_two": ["Cl–H 1.99 Å, order 0.24"], "charge_on_the_first_reactants_atoms_e": -0.37, "structure_Å": "Ta 0.00 0.00 0.00; Cl -2.20 0.46 0.27; Cl 0.09 -0.98 2.07; Cl -1.45 0.35 -3.37; Cl 1.79 1.29 0.83; Cl 0.17 -2.02 -1.01; N 0.90 0.76 -1.84; H 1.86 1.10 -1.92; H 0.44 0.39 -2.72; N -0.02 1.72 -1.35; H -0.82 1.69 -2.04; H 0.39 2.62 -1.13"}, {"saddle_between": "an intermediate that of the reacting bonds has only the old H–N and the new Ta–N and the products' complex, by descents in DFT", "imaginary_mode_cm-1": "154i", "enthalpy_over_the_free_reactants_at_298_K_kJ_mol": {"ωB97M-V": -28.9, "PW6B95-D3(BJ)": -26.1, "PBE0-D3(BJ)": -37.5, "r²SCAN-D4": -42.4, "CCSD(T)": -32.5, "range": "16.3 kJ/mol, 49% of their mean size", "signs": "agree"}, "of_which_zero_point_kJ_mol": -2.2, "entropy_at_298_K_J_mol_K": -169.7, "parting": ["Ta–Cl 4.31 Å, order 0.04", "H–N 1.18 Å, order 0.57"], "forming": ["Ta–N 2.13 Å, order 0.68; summed over that group's 2 donor atoms, 1.23", "H–Cl 1.67 Å, order 0.48"], "other_bonds_between_the_two": ["Cl–H 2.25 Å, order 0.16"], "charge_on_the_first_reactants_atoms_e": -0.32, "structure_Å": "Ta 0.00 0.00 0.00; Cl -1.16 -1.33 -1.43; Cl 1.38 1.60 1.03; Cl -0.06 0.43 -4.29; Cl 1.13 -1.71 0.99; Cl -1.82 0.68 1.18; N 1.37 0.36 -1.68; H 2.27 0.80 -1.52; H 1.31 -0.12 -2.60; N 0.27 1.29 -1.68; H -0.16 1.09 -2.76; H 0.58 2.24 -1.55"}], "lowest_complexes_found": [{"what": "the reactants' complex", "enthalpy_over_the_free_reactants_at_298_K_kJ_mol": {"ωB97M-V": -126.5, "PW6B95-D3(BJ)": -120.6, "PBE0-D3(BJ)": -123.2, "r²SCAN-D4": -123.7, "range": "5.9 kJ/mol, 5% of their mean size", "signs": "agree"}, "entropy_at_298_K_J_mol_K": -155.2, "parting": ["Ta–Cl 2.33 Å, order 1.09", "H–N 1.02 Å, order 0.98"], "forming": ["Ta–N 2.33 Å, order 0.49; summed over that group's 2 donor atoms, 0.53", "H–Cl 2.61 Å, order 0.03"], "charge_on_the_first_reactants_atoms_e": -0.23}, {"what": "an intermediate that of the reacting bonds has only the old H–N and the new Ta–N", "enthalpy_over_the_free_reactants_at_298_K_kJ_mol": {"ωB97M-V": -23.1, "PW6B95-D3(BJ)": -20.5, "PBE0-D3(BJ)": -30.3, "r²SCAN-D4": -34.3, "range": "13.8 kJ/mol, 51% of their mean size", "signs": "agree"}, "entropy_at_298_K_J_mol_K": -163.7, "parting": ["Ta–Cl 4.31 Å, order 0.04", "H–N 1.08 Å, order 0.78"], "forming": ["Ta–N 2.17 Å, order 0.60; summed over that group's 2 donor atoms, 1.19", "H–Cl 1.95 Å, order 0.30"], "other_bonds_between_the_two": ["Cl–H 1.95 Å, order 0.29"], "charge_on_the_first_reactants_atoms_e": -0.34}]}], "rates": {"°C": [100, 200, 300, 400], "log10_rate_constant_cm3_per_molecule_and_s": {"ωB97M-V": [-14.9, -15.0, -15.0, -15.0], "PW6B95-D3(BJ)": [-15.0, -15.1, -15.1, -15.1], "PBE0-D3(BJ)": [-14.0, -14.3, -14.4, -14.5], "r²SCAN-D4": [-14.0, -14.2, -14.4, -14.5], "CCSD(T)": [-14.9, -15.0, -15.0, -15.0], "range": [1.0, 0.9, 0.7, 0.6]}, "ωB97M-V_log10_chance_per_collision": [-5.5, -5.6, -5.7, -5.7], "ωB97M-V_limited_at_300_°C_by": "a saddle", "ωB97M-V_tunnelling_factor_at_the_highest_saddle": [1.0, 1.0, 1.0, 1.0]}, "doubts": ["Some of these results are doubtful; see the notes after them."], "notes_on_the_results": {"doubts": ["Its highest saddle lies below the free reactants in electronic energy, where transition-state theory overstates the rate. No barrier was sought on the way into the complex before it."]}, "run_times": ["search over shapes, conformers and spins, with the learned potential OrbMol-v2, 4 runs (2 to 10 atoms): 10 to 41 s each on 4 vCPUs (AMD EPYC).", "ωB97X-D3(BJ) relaxations and vibrations, and single points in four functionals, in PySCF, 2 runs (6 to 10 atoms): 623 to 1,328 s each on 8 vCPUs (AMD EPYC).", "ωB97X-D3(BJ) relaxations and vibrations, and single points in four functionals, in PySCF, 2 runs (2 to 6 atoms): 8 to 35 s each on 4 vCPUs (AMD EPYC).", "search for a reaction's path, with the learned potential OrbMol-v2, 2 runs (12 atoms): 194 to 483 s each on 16 vCPUs (Intel Xeon).", "ωB97X-D3(BJ) saddle search and vibrations, and single points in four functionals, in PySCF, 2 runs (12 atoms): 1,839 to 1,996 s each on 16 vCPUs (AMD EPYC).", "ωB97X-D3(BJ) relaxation of a complex, its vibrations, and single points in four functionals, in PySCF, 2 runs (12 atoms): 814 to 1,210 s each on 16 vCPUs (AMD EPYC, Intel Xeon).", "CCSD(T) in a triple-zeta basis, and MP2 in that and a quadruple-zeta one, in PySCF, 2 runs (12 atoms): 2,781 to 3,077 s each on 32 vCPUs (AMD EPYC, Intel Xeon).", "CCSD(T) in a triple-zeta basis, and MP2 in that and a quadruple-zeta one, in PySCF, 2 runs (6 to 10 atoms): 460 to 1,684 s each on 16 vCPUs (AMD EPYC).", "CCSD(T) in a triple-zeta basis, and MP2 in that and a quadruple-zeta one, in PySCF, 2 runs (2 to 6 atoms): 4 to 22 s each on 4 vCPUs (AMD EPYC)."]}